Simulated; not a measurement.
{"material": "Pbca HfO₂(001) on I-42d SiO₂(110)", "family": "junctions of semiconductors and insulators", "design": {"substrate": "SiO2 I-42d", "film": "HfO2 Pbca", "fit": 1}, "method": "One abrupt interface between two stoichiometric slabs in vacuum, at 0 K, with the film strained to the substrate. Indices are on the axes of each space group's standard setting. Each crystal was relaxed beforehand in r²SCAN+rVV10 in VASP. The learned potential PET-MAD ranked its faces and endings, and with D3 chose the arrangement, and but for magnetic metals and some other magnets set the film's thinning and inner displacements and each slab's far face, which DFT holds as they are. r²SCAN+rVV10 in our DFT code (PAW, 480 eV, dipole correction) relaxed up to 6 Å on each side of the interface, and the same atoms of each slab alone, for up to three pairs of endings. The values are those of the pair with the highest work of separation less the cost of its two cuts, which is the potential's less what the bare slabs gain in DFT. That pair's bare substrate is then looked up in a table, made once beforehand, of the slabs that this library's calculations relaxed for the same cut of that face. The lowest in the same cell and on the same k-mesh is taken, unless one on another mesh, or in a smaller cell that tiles this one, is clearly lower. Any with more paired anions is passed over. The table's slab is run as it stands, in this cell and on this k-mesh, and here it's 1.02 J/m² lower than the search's own. So the work of separation, the substrate's bare levels and the dipole are that slab's. The bare film is the search's own, and may not be its lowest. The field that carries the joined cell's band edges to the interface is still fitted with the search's own slab. Band edges are those of the unstrained bulk crystals in HSE06, plus any spin–orbit shift, lined up by the atoms' potentials in each slab's middle, and followed to the interface along any field there. The spin–orbit shifts of HfO₂ are from r²SCAN in VASP.", "check_against_measurements": {"summary": "The valence offsets were compared with published measurements on 103 pairs, whatever face was measured, and the conduction offsets on 40, many of them derived from measured gaps. They were 0.91 and 0.93 eV off (root mean square). Half of the valence offsets were within 0.38 eV, but 19 missed by over 1 eV, and the worst by 3.9 eV. Sorted afterwards, those with a face that is said to be made neutral by a partly filled plane, or with a warning of a field, did no better than predicting no change, and those with a gap of over 6 eV were about 1.2 eV off. The work and the dipole are unchecked. About a fifth of the library was added after this comparison: most of its magnets, ordered alloys and semimetals, every crystal of over 24 atoms, and those with Pr, Nd or a noble gas.", "properties": {"valence offset": {"bar": "missed, with a mean error in a change of 0.92 eV, against a bar of 0.35 and 1.76 for predicting no change", "least_change_taken_as_resolved": "0.95 eV"}, "conduction offset": {"bar": "missed, with a mean error in a change of 0.70 eV, against a bar of 0.35 and 1.42 for predicting no change", "least_change_taken_as_resolved": "0.95 eV"}}}, "known_limit": "Our DFT code often warns that a k-mesh, which is shifted off Γ, lacks the crystal's symmetry. For 107 bulk crystals with that warning, the HSE06 gaps were within 0.1 eV of VASP's. Its effect on the slabs is untested.", "warnings": ["Nothing tests how far the two crystals would react in time, or whether this interface could be grown. Other faces, endings or oxygen contents can give very different values."], "caution": "Some of these results are doubtful; see the notes after them.", "substrate": {"formula": "SiO2", "space_group": "I-42d", "lattice_lengths_A": [4.886, 4.886, 7.298], "face": "(110)", "cells_in_the_ending": 1, "outer_planes_before_relaxing": "O, Si at 0.5 Å, O at 1.0 Å, O at 1.7 Å", "on_the_relaxed_bare_face": "each element's outermost atom lies at a depth of 0.0 Å for O and 1.1 Å for Si", "hse06_gap_eV": 7.83, "r2scan_rvv10_gap_without_spin_orbit_coupling_eV": 6.53, "spin_orbit_coupling_included": false, "bare_ionisation_energy_eV": 9.79, "bare_electron_affinity_eV": 1.96}, "film": {"formula": "HfO2", "space_group": "Pbca", "lattice_lengths_A": [5.037, 9.968, 5.214], "face": "(001)", "cells_in_the_ending": 1, "outer_planes_before_relaxing": "O₂, O₂ at 0.6 Å, Hf₂ at 1.1 Å, Hf₂ at 1.4 Å (the cut goes through a plane of O₄, and leaves it partly filled, with O₂)", "on_the_relaxed_bare_face": "each element's outermost atom lies at a depth of 0.0 Å for O and 1.0 Å for Hf", "note": "The lattice lengths are the unstrained crystal's, and the bare levels the strained film's.", "hse06_gap_eV": 5.99, "r2scan_rvv10_gap_without_spin_orbit_coupling_eV": 4.88, "spin_orbit_coupling_included": true, "bare_ionisation_energy_eV": 9.2, "bare_electron_affinity_eV": 3.21}, "fit": "1 cell of HfO₂(001) on 2 of SiO₂(110), with [100] along [1-11], in 50.4 Å² and 150 atoms; the film is strained by +3.0% and −2.5% in the plane and −0.1% along its normal", "values": {"valence_offset_eV": 0.89, "conduction_offset_eV": -0.94, "work_of_separation_J_per_m2": 1.52, "shortest_distance_across_A": 1.65, "interface_dipole_eV": 0.31, "alignment": "straddling (type I), with the lower conduction edge in HfO₂ and the higher valence edge in HfO₂"}, "standard_errors": {}, "definitions": {"valence_offset_eV": "The film's valence edge less the substrate's.", "conduction_offset_eV": "The film's conduction edge less the substrate's.", "work_of_separation_J_per_m2": "The energy to part the interface into two relaxed slabs, with the film still strained.", "shortest_distance_across_A": "The shortest distance between an atom of the substrate and one of the film.", "interface_dipole_eV": "How far joining raises the film's levels against the substrate's, from where a common vacuum level puts them."}, "search": ["the learned potential PET-MAD, with D3's dispersion, relaxed 32 placings, and has a work of separation of 2.37 J/m² for this one, against its own bare slabs", "SiO₂ ends, before relaxing and in one cell of its face, in O, Si at 0.5 Å, O at 1.0 Å, O at 1.7 Å", "HfO₂ ends, before relaxing and in one cell of its face, in O₂, O₂ at 0.6 Å, Hf₂ at 1.1 Å, Hf₂ at 1.4 Å (the cut goes through a plane of O₄, and leaves it partly filled, with O₂)"], "other_endings": [], "bonding": "shortest distance across 1.65 Å (O–Si, the film's atom first); contacts within 1.17 times their covalent radii and 0.7 Å of both atoms' shortest: O–Si 4.0 per nm² at 1.65 Å, Hf–O 4.0 per nm² at 2.01 Å", "structure": {"cell_A": [[5.025, 0.0, 0.0], [-0.55, 10.035, 0.0], [0.0, 0.0, 50.4]], "symbols": "O Si O O Si O O Si O O Si O O Si O O Si O O Si O O Si O O Si O O Si O O Si O O Si O O Si O O Si O O Si O O Si O O Si O O Si O O Si O O Si O O Si O O Si O O O O O Hf Hf Hf Hf O O O O O O O O Hf Hf Hf Hf O O O O O O O O Hf Hf Hf Hf O O O O O O O O Hf Hf Hf Hf O O O O O O O O Hf Hf Hf Hf O O O O O O O O Hf Hf Hf Hf O O O O O O O O Hf Hf Hf Hf O O O O", "substrate_atoms": 66, "positions_from_the_learned_potential_A": [[0.73, 2.08, 6.86], [1.91, 2.48, 7.71], [2.5, 3.94, 7.99], [2.73, 1.49, 8.68], [1.98, 10.01, 9.2], [0.75, 4.74, 9.73], [3.26, 4.74, 10.43], [-0.54, 10.03, 10.96], [0.19, 1.53, 11.44], [0.05, 4.03, 12.19], [-0.14, 2.51, 12.68], [3.38, 2.24, 13.18], [0.86, 2.24, 13.92], [2.38, 2.51, 14.41], [2.56, 4.03, 14.9], [2.7, 1.53, 15.65], [2.51, 0.0, 16.14], [0.73, 4.75, 16.63], [3.24, 4.75, 17.38], [0.0, -0.0, 17.87], [0.19, 1.53, 18.36], [0.05, 4.03, 19.1], [-0.14, 2.51, 19.59], [3.36, 2.32, 20.06], [0.86, 2.16, 20.82], [2.36, 2.48, 21.32], [2.34, 3.98, 21.9], [2.88, 1.5, 22.5], [2.61, 0.0, 23.03], [1.71, 4.73, 24.41], [4.26, 4.98, 23.32], [0.1, 0.3, 24.56], [4.92, 1.86, 24.83], [0.45, 7.1, 6.86], [1.63, 7.49, 7.71], [2.22, 8.96, 7.99], [2.46, 6.5, 8.68], [2.25, 4.99, 9.2], [0.48, 9.76, 9.73], [2.99, 9.75, 10.43], [-0.26, 5.02, 10.96], [-0.09, 6.55, 11.44], [-0.22, 9.05, 12.19], [-0.41, 7.53, 12.68], [3.1, 7.26, 13.18], [0.59, 7.26, 13.92], [2.1, 7.53, 14.41], [2.29, 9.05, 14.9], [2.43, 6.54, 15.65], [2.24, 5.02, 16.14], [0.45, 9.76, 16.63], [2.96, 9.76, 17.38], [-0.27, 5.02, 17.87], [-0.09, 6.54, 18.36], [-0.22, 9.05, 19.1], [-0.41, 7.53, 19.59], [3.11, 7.2, 20.11], [0.59, 7.31, 20.83], [2.11, 7.5, 21.33], [2.43, 8.99, 21.86], [2.29, 6.5, 22.58], [2.66, 5.03, 23.07], [0.47, 9.92, 23.3], [3.02, 9.76, 24.36], [0.16, 5.34, 24.59], [0.34, 6.89, 24.89], [1.12, 9.02, 43.54], [3.68, 3.97, 43.54], [0.91, 6.13, 43.28], [4.27, 1.17, 43.33], [2.78, 0.19, 42.49], [2.49, 5.15, 42.54], [0.16, 7.71, 42.35], [4.83, 2.77, 42.35], [1.77, 1.83, 41.9], [3.3, 6.86, 41.94], [1.11, 9.15, 41.01], [3.74, 4.17, 41.06], [3.63, 9.16, 41.25], [1.21, 4.13, 41.23], [4.32, 1.75, 40.61], [0.74, 6.73, 40.6], [2.45, 7.81, 40.07], [2.51, 2.81, 40.08], [0.3, 0.1, 39.72], [-0.04, 5.09, 39.67], [3.15, 6.08, 39.21], [2.06, 1.07, 39.17], [3.6, 8.77, 38.64], [1.26, 3.74, 38.66], [1.1, 8.71, 38.49], [3.77, 3.69, 38.47], [0.55, 6.05, 37.9], [4.64, 1.05, 37.92], [2.81, 0.11, 37.43], [2.49, 5.1, 37.45], [-0.2, 7.8, 37.08], [0.12, 2.8, 37.07], [2.06, 1.84, 36.61], [3.0, 6.85, 36.59], [1.02, 9.19, 36.0], [3.83, 4.18, 36.02], [3.53, 9.19, 35.91], [1.31, 4.18, 35.89], [4.57, 1.85, 35.3], [0.49, 6.85, 35.32], [2.32, 7.79, 34.82], [2.63, 2.8, 34.84], [0.3, 0.11, 34.48], [-0.02, 5.09, 34.46], [3.06, 6.05, 34.01], [2.12, 1.05, 33.99], [3.56, 8.75, 33.4], [1.3, 3.72, 33.42], [1.05, 8.75, 33.3], [3.81, 3.72, 33.28], [0.55, 6.05, 32.69], [4.64, 1.05, 32.71], [2.81, 0.11, 32.22], [2.49, 5.1, 32.24], [-0.2, 7.8, 31.87], [0.12, 2.8, 31.86], [2.06, 1.84, 31.4], [3.0, 6.85, 31.38], [0.99, 9.2, 30.79], [3.85, 4.19, 30.82], [3.5, 9.17, 30.68], [1.34, 4.17, 30.67], [4.53, 1.83, 30.1], [0.52, 6.84, 30.13], [2.28, 7.82, 29.58], [2.67, 2.83, 29.62], [0.21, 0.07, 29.26], [0.06, 5.07, 29.25], [3.21, 6.09, 28.8], [2.01, 1.09, 28.79], [3.47, 8.82, 28.12], [1.38, 3.79, 28.14], [0.99, 8.78, 28.12], [3.87, 3.74, 28.11], [0.78, 6.12, 27.55], [4.46, 1.11, 27.52], [2.61, 0.27, 27.06], [2.67, 5.21, 27.07], [-0.19, 7.69, 26.66], [0.21, 2.7, 26.62], [2.08, 2.0, 26.31], [3.07, 6.93, 26.25], [0.3, 9.55, 25.8], [4.47, 4.49, 25.81]], "relaxed_positions_A": [[0.73, 2.08, 6.86], [1.91, 2.48, 7.71], [2.5, 3.94, 7.99], [2.73, 1.49, 8.68], [1.98, 10.01, 9.2], [0.75, 4.74, 9.73], [3.26, 4.74, 10.43], [-0.54, 10.03, 10.96], [0.19, 1.53, 11.44], [0.05, 4.03, 12.19], [-0.14, 2.51, 12.68], [3.38, 2.24, 13.18], [0.86, 2.24, 13.92], [2.38, 2.51, 14.41], [2.56, 4.03, 14.9], [2.7, 1.53, 15.65], [2.51, 0.0, 16.14], [0.73, 4.75, 16.63], [3.24, 4.75, 17.38], [0.0, 0.0, 17.87], [0.19, 1.53, 18.36], [0.05, 4.03, 19.1], [-0.14, 2.51, 19.59], [3.36, 2.32, 20.07], [0.86, 2.16, 20.82], [2.36, 2.48, 21.32], [2.34, 3.98, 21.9], [2.87, 1.5, 22.5], [2.6, -0.0, 23.02], [1.72, 4.74, 24.41], [4.27, 4.97, 23.31], [0.09, 0.3, 24.55], [4.93, 1.86, 24.82], [0.45, 7.1, 6.86], [1.63, 7.49, 7.71], [2.22, 8.96, 7.99], [2.46, 6.5, 8.68], [2.25, 4.99, 9.2], [0.48, 9.76, 9.73], [2.99, 9.75, 10.43], [-0.26, 5.02, 10.96], [-0.09, 6.55, 11.44], [-0.22, 9.05, 12.19], [-0.41, 7.53, 12.68], [3.1, 7.26, 13.18], [0.59, 7.26, 13.92], [2.1, 7.53, 14.41], [2.29, 9.05, 14.9], [2.43, 6.54, 15.65], [2.24, 5.02, 16.14], [0.45, 9.76, 16.63], [2.96, 9.76, 17.38], [-0.27, 5.02, 17.87], [-0.09, 6.54, 18.36], [-0.22, 9.05, 19.1], [-0.41, 7.53, 19.59], [3.12, 7.2, 20.11], [0.6, 7.31, 20.83], [2.11, 7.5, 21.33], [2.43, 8.99, 21.86], [2.3, 6.5, 22.58], [2.67, 5.02, 23.07], [0.46, 9.92, 23.29], [3.0, 9.77, 24.36], [0.17, 5.34, 24.58], [0.33, 6.9, 24.89], [1.12, 9.02, 43.53], [3.69, 3.97, 43.53], [0.91, 6.13, 43.27], [4.27, 1.17, 43.32], [2.78, 0.19, 42.48], [2.49, 5.15, 42.53], [0.16, 7.71, 42.34], [4.83, 2.77, 42.34], [1.77, 1.83, 41.89], [3.3, 6.86, 41.94], [1.11, 9.14, 41.0], [3.74, 4.17, 41.05], [3.63, 9.16, 41.24], [1.21, 4.13, 41.22], [4.32, 1.75, 40.6], [0.74, 6.73, 40.59], [2.45, 7.81, 40.06], [2.51, 2.81, 40.08], [0.31, 0.1, 39.71], [-0.03, 5.09, 39.66], [3.15, 6.08, 39.2], [2.06, 1.07, 39.17], [3.61, 8.77, 38.63], [1.27, 3.74, 38.65], [1.1, 8.71, 38.48], [3.77, 3.69, 38.47], [0.55, 6.05, 37.89], [4.64, 1.05, 37.92], [2.81, 0.11, 37.42], [2.49, 5.1, 37.44], [-0.2, 7.8, 37.08], [0.12, 2.8, 37.06], [2.06, 1.84, 36.6], [3.0, 6.85, 36.58], [1.02, 9.19, 35.99], [3.83, 4.18, 36.01], [3.53, 9.19, 35.9], [1.32, 4.18, 35.88], [4.57, 1.85, 35.29], [0.49, 6.85, 35.31], [2.32, 7.79, 34.81], [2.63, 2.8, 34.83], [0.3, 0.1, 34.47], [-0.02, 5.09, 34.45], [3.07, 6.05, 34.0], [2.12, 1.05, 33.98], [3.56, 8.75, 33.39], [1.3, 3.72, 33.41], [1.05, 8.75, 33.29], [3.81, 3.72, 33.27], [0.55, 6.05, 32.68], [4.64, 1.05, 32.7], [2.81, 0.11, 32.21], [2.49, 5.1, 32.23], [-0.2, 7.8, 31.87], [0.12, 2.8, 31.85], [2.06, 1.84, 31.39], [3.0, 6.85, 31.37], [0.99, 9.2, 30.78], [3.85, 4.19, 30.81], [3.5, 9.17, 30.67], [1.34, 4.17, 30.66], [4.54, 1.84, 30.08], [0.52, 6.85, 30.12], [2.29, 7.81, 29.57], [2.66, 2.83, 29.61], [0.22, 0.07, 29.26], [0.06, 5.07, 29.24], [3.2, 6.08, 28.8], [2.02, 1.08, 28.79], [3.49, 8.81, 28.11], [1.37, 3.78, 28.14], [1.0, 8.78, 28.11], [3.87, 3.74, 28.1], [0.77, 6.12, 27.54], [4.47, 1.1, 27.52], [2.61, 0.27, 27.05], [2.66, 5.2, 27.06], [-0.19, 7.69, 26.66], [0.2, 2.7, 26.62], [2.09, 2.01, 26.32], [3.06, 6.93, 26.26], [0.29, 9.55, 25.8], [4.48, 4.5, 25.8]], "largest_force_eV_per_A": 0.016}, "notes_on_the_results": {"warnings": ["HfO₂'s bare levels, and so the dipole, are those of its partly filled plane, and may be far from a real surface's. So may the line-up, where the crystals hardly bond.", "The joined cell has rearranged, moving an atom of O in SiO₂ by 1.4 Å, and another search could end elsewhere.", "Alone, the slab of SiO₂ has rearranged, moving an atom of O by 2.7 Å. Its bare levels are that slab's, and the work is measured against it.", "The method joins the film to the table's slab again only where under 0.5 J/m² of work is left, so this joined cell is the search's own, and may not be the lowest. A lower one would have a higher work, and could have another line-up and dipole.", "The comparison with measurements had each search's own bare slabs and joined cell, so it doesn't test a work that is found this way."]}, "run_times": ["structure search with the learned potential PET-MAD and D3 (150 atoms): 354 s on 16 vCPUs (AMD EPYC).", "r²SCAN+rVV10 potentials and edges of a bulk crystal in our DFT code, 2 runs (6 to 24 atoms): 6 to 12 s each on 16 vCPUs (AMD EPYC, Intel Xeon).", "HSE06 band edges of a bulk crystal in our DFT code (6 atoms): 8 s on 16 vCPUs (AMD EPYC).", "HSE06 band edges of a bulk crystal in our DFT code (24 atoms): 25 s on 60 vCPUs (AMD EPYC).", "r²SCAN+rVV10 relaxation of a slab in our DFT code, 3 runs (66 to 150 atoms): 94 to 259 s each on 16 vCPUs (AMD EPYC, Intel Xeon).", "r²SCAN+rVV10 single point of a slab in our DFT code, 3 runs (66 to 150 atoms): 36 to 331 s each on 16 vCPUs (Intel Xeon).", "r²SCAN+rVV10 single point of the table's slab in our DFT code (66 atoms): 19 s on 16 vCPUs (AMD EPYC).", "HSE06 band edges of SiO₂, at listed points and over the zone, in our DFT code (6 atoms): 9 s on 16 vCPUs (AMD EPYC).", "HSE06 band edges of HfO₂, at listed points and over the zone, in our DFT code (24 atoms): 34 s on 16 vCPUs (AMD EPYC)."]}